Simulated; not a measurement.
{"formula": "Sc2PO", "space_group": "R-3m", "property": "plasma frequency and Fermi velocity", "method": {"name": "r²SCAN", "program": "The DFT code and BoltzTraP2 26.3.1", "known_error": "In our tests on 28 metals, its plasma frequencies missed the measured ones by 13% in the median and were mostly too high, most of all in the magnets Fe and FeSn, at 1.7 and 2.6 times the measured."}, "notes": ["BoltzTraP2 interpolated the bands from 396 irreducible k-points. The sums over the Fermi surface are at 300 K, without spin–orbit coupling. The plasma frequency is Drude's, unscreened. All electrons are taken to have one mean free path λ, which isn't calculated. Correlations that make electrons heavier are left out."], "values": {"plasma_frequency_eV": 4.74, "rms_fermi_velocity_1e5_m_per_s": 6.04, "resistivity_times_mean_free_path_1e-16_ohm_m2": 13.7, "lowest_plasma_frequency_eV": 4.39, "highest_plasma_frequency_eV": 5.38, "resistivity_times_mean_free_path_along_best_axis_1e-16_ohm_m2": 11.4, "resistivity_times_mean_free_path_along_worst_axis_1e-16_ohm_m2": 15.3}, "structure": {"cell": {"a": 3.464, "c": 16.923}, "sites": [["Sc", "6c", 0, 0, 0.2406], ["P", "3a", 0, 0, 0], ["O", "3b", 0, 0, 0.5]], "relaxed_in": "r²SCAN", "starting_structure": "a guess, made by putting other elements into a known structure and scaling its cell"}, "ground_state": {"method": "r²SCAN", "program": "dft", "energy_above_hull_meV_per_atom": 210, "magnetic_order": "none"}, "notes_on_the_results": {"notes": ["The plasma frequency is 4.39 eV in the ab plane and 5.38 along c, with a root mean square of 4.74. On their own k-mesh, these sums have 0.35 states per eV and atom at the Fermi level.", "The resistivity times λ is 15.3 × 10⁻¹⁶ Ω m² in the ab plane and 11.4 along c, with a harmonic mean of 13.7."]}, "run_times": {"this_property": ["r²SCAN single point with band energies, 3 runs (4 atoms, 864 k-points): from 5 s (bands at 132 k-points) to 13 s (bands at 320 k-points) on 4 vCPUs (AMD EPYC), summing to 25 s.", "BoltzTraP2, band interpolation and Boltzmann transport, 2 runs (4 atoms, 3 bands): 7 s (132 irreducible k-points) and 7 s (396 irreducible k-points) on 4 vCPUs (Intel Xeon).", "Together these used 2.6 vCPU-minutes."]}}